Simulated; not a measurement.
{"material": "I4/mmm WSi₂(001) on Pmc2₁ InGaN₂(010) [wurtzite (10-10)]", "family": "metals on semiconductors and insulators", "design": {"substrate": "InGaN2", "film": "WSi2", "fit": 1}, "method": "One abrupt interface between two stoichiometric slabs in vacuum, at 0 K, with the film strained to the substrate. Indices are on the axes of each space group's standard setting. Each crystal was relaxed beforehand in r²SCAN+rVV10 in VASP. The learned potential PET-MAD ranked its faces and endings, and with D3 chose the arrangement, and but for magnetic metals and some other magnets set the film's thinning and inner displacements and each slab's far face, which DFT holds as they are. r²SCAN+rVV10 in our DFT code (PAW, 480 eV, dipole correction) relaxed up to 6 Å on each side of the interface, and the same atoms of each slab alone, for up to three pairs of endings. The values are those of the pair with the highest work of separation less the cost of its two cuts, which is the potential's less what the bare slabs gain in DFT. Band edges are those of the unstrained bulk crystals in HSE06, plus any spin–orbit shift from r²SCAN in VASP, lined up by the atoms' potentials in each slab's middle, and followed to the interface along any field there.", "check_against_measurements": {"summary": "The barriers were compared with published measurements on 249 pairs, whatever face was measured and with a pair's two barriers related by its measured gap, and were 0.45 eV off for electrons and 0.53 for holes (root mean square), with the largest misses on wide gaps. Their differences between two substrates under one metal beat predicting none, though for electrons only narrowly without the gaps of over 5 eV, but those between two metals on one substrate didn't: they were 0.44 eV off against 0.38, though 70% of those measured at 0.2 eV or more had the right sign. The works were compared with those of 62 pairs, mostly from liquid drops on ceramics or glass and then raised by 28% (the median by which the solid metals' calculated surface energies exceed their liquids' measured surface tensions), and were 0.76 J/m² too high on average, most of all on nitrides, SiC and diamond, and their differences were worse than predicting none (1.04 against 0.54 J/m²). The dipole is unchecked. Where two metals' barriers were calculated to differ by 0.65 eV or more, the measured difference was typically a third of that, so a ranking of metals is the calculation's, and may not hold in real contacts. The 25 electron barriers that were calculated at 0.6 eV or less, with 1.5 eV or more for holes, were 0.5 eV too low on average. About a fifth of the library was added after this comparison: most of its magnets, ordered alloys and semimetals, every crystal of over 24 atoms, and those with Pr, Nd or a noble gas. Eleven electron barriers with those metals, seven of them Cr's, were then 0.77 eV off, or 0.43 without Cr on BN, which was 2.2 eV too low. Three more were stopped unfinished.", "properties": {"electron barrier": {"bar": "missed, with an error in a change of substrate of 0.63 eV, against a bar of 0.40 and 1.31 for predicting no change", "least_change_taken_as_resolved": "0.65 eV"}, "hole barrier": {"bar": "missed, with an error in a change of substrate of 0.80 eV, against a bar of 0.40 and 1.71 for predicting no change", "least_change_taken_as_resolved": "0.8 eV"}}, "failed": {"a barrier's change between two metals on one substrate": "an error of 0.44 eV, against a bar of 0.40 and 0.38 for predicting no change", "work of separation": "an error in a change of 1.04 J/m², against a bar of 0.45 and 0.54 for predicting no change"}}, "known_limit": "Against measurements of liquid metals on crystals with a gap, this method's works of separation did worse than predicting no change. They are those of ideal, clean faces, and can be many times the measured ones, above all on diamond, SiC and nitrides.", "warnings": ["Under this face, InGaN₂'s ordered cell has planes with unlike shares of In and Ga, where a random alloy's are alike. So its bare levels and the values belong to this ordering and ending, and needn't be the alloy's.", "InGaN₂ is a small ordered cell, which stands for a crystal whose mixed atoms are usually disordered. Its gap and band edges may differ from a random one's by a few tenths of an eV.", "Nothing tests how far the two crystals would react in time, or whether this interface could be grown. Other faces, endings or oxygen contents can give very different values."], "caution": "Some of these results are doubtful; see the notes after them.", "substrate": {"formula": "InGaN2", "space_group": "Pmc2_1", "lattice_lengths_A": [3.341, 5.848, 5.45], "face": "(010)", "cells_in_the_ending": 1, "outer_planes_before_relaxing": "InN, GaN at 1.0 Å, GaN at 2.8 Å", "on_the_relaxed_bare_face": "each element's outermost atom lies at a depth of 0.0 Å for N, 0.2 Å for In and 0.8 Å for Ga", "hse06_gap_eV": 1.59, "r2scan_rvv10_gap_without_spin_orbit_coupling_eV": 0.82, "spin_orbit_coupling_included": true, "bare_ionisation_energy_eV": 5.82, "bare_electron_affinity_eV": 4.23}, "film": {"formula": "WSi2", "space_group": "I4/mmm", "lattice_lengths_A": [3.204, 3.204, 7.795], "face": "(001)", "cells_in_the_ending": 1, "outer_planes_before_relaxing": "Si, W at 1.3 Å, Si at 2.6 Å", "on_the_relaxed_bare_face": "each element's outermost atom lies at a depth of 0.0 Å for Si and 1.2 Å for W", "note": "The lattice lengths are the unstrained crystal's, and the bare levels the strained film's.", "bare_work_function_eV": 4.59}, "fit": "5 cells of WSi₂(001) on 3 of InGaN₂(010), with [100] along [100], in 54.6 Å² and 141 atoms; the film is strained by +4.3% and +2.1% in the plane and −1.0% along its normal", "values": {"electron_barrier_eV": -0.31, "hole_barrier_eV": 1.9, "work_of_separation_J_per_m2": 2.82, "shortest_distance_across_A": 1.73, "interface_dipole_eV": 0.67}, "standard_errors": {"electron_barrier_eV": 0.31, "hole_barrier_eV": 0.31, "interface_dipole_eV": 0.31}, "definitions": {"electron_barrier_eV": "The substrate's conduction edge less the Fermi level.", "hole_barrier_eV": "The Fermi level less the substrate's valence edge.", "work_of_separation_J_per_m2": "The energy to part the interface into two relaxed slabs, with the film still strained.", "shortest_distance_across_A": "The shortest distance between an atom of the substrate and one of the film.", "interface_dipole_eV": "How far joining raises the film's levels against the substrate's, from where a common vacuum level puts them.", "standard_errors": "Rough allowances for tied endings, a field in a slab, charge in r²SCAN's bands or a semimetal's gap on the k-mesh. They aren't statistical, and leave out the method's own error."}, "search": ["the learned potential PET-MAD, with D3's dispersion, relaxed 32 placings of 2 pairs of endings, and has a work of separation of 2.83 J/m² for this one", "InGaN₂ ends, before relaxing and in one cell of its face, in InN, GaN at 1.0 Å, GaN at 2.8 Å", "WSi₂ ends, before relaxing and in one cell of its face, in Si, W at 1.3 Å, Si at 2.6 Å", "InGaN₂'s indices are on its ordered cell's axes, and its (010) is the (10-10) face of its parent wurtzite"], "other_endings": ["in the same DFT with InGaN₂ ending in GaN, InN at 1.0 Å, which ranks 0.26 J/m² behind: electron barrier −0.37 eV, hole barrier 1.97 eV, dipole −0.01 eV and work of separation 2.62 J/m², with a bare ionisation energy of 6.56 eV for InGaN₂ and Si–N nearest across (its joined cell's furthest atom, of Si, moved 1.05 Å; less sure, for charge in r²SCAN's own bands and a negative barrier)"], "bonding": "shortest distance across 1.73 Å (Si–N, the film's atom first); contacts within 1.17 times their covalent radii and 0.7 Å of both atoms' shortest: Si–N 5.5 per nm² at 1.73–1.84 Å, Si–In 3.7 per nm² at 2.43–2.47 Å, W–In 3.7 per nm² at 3.37–3.38 Å", "structure": {"cell_A": [[3.341, 0.0, 0.0], [0.0, 16.349, 0.0], [0.0, 0.0, 48.0]], "symbols": "In N Ga N N Ga N In In N Ga N N Ga N In In N Ga N N Ga N In In N Ga N N Ga N In In N Ga N N Ga N In In N Ga N N Ga N In In N Ga N N Ga N In In N Ga N N Ga N In In N Ga N N Ga N In In N Ga N N Ga N In In N Ga N N Ga N In In N Ga N N Ga N In Si W Si Si W Si Si W Si Si W Si Si W Si Si W Si Si W Si Si W Si Si W Si Si W Si Si W Si Si W Si Si W Si Si W Si Si W Si", "substrate_atoms": 96, "positions_from_the_learned_potential_A": [[3.34, 5.25, 7.49], [0.0, 3.22, 7.26], [1.67, 2.71, 8.1], [1.67, 0.78, 8.3], [1.67, 3.5, 9.95], [1.67, 5.43, 10.12], [0.0, 0.57, 10.98], [0.0, 2.74, 11.02], [0.0, 5.45, 13.06], [0.0, 3.28, 13.12], [1.67, 2.72, 14.03], [1.67, 0.77, 14.13], [1.67, 3.5, 15.81], [1.67, 5.44, 15.91], [0.0, 0.55, 16.82], [0.0, 2.72, 16.88], [0.0, 5.45, 18.91], [0.0, 3.28, 18.97], [1.67, 2.72, 19.88], [1.67, 0.77, 19.98], [1.67, 3.5, 21.66], [1.67, 5.44, 21.76], [0.0, 0.55, 22.67], [0.0, 2.72, 22.73], [0.0, 5.46, 24.74], [0.0, 3.28, 24.79], [1.67, 2.74, 25.66], [1.67, 0.8, 25.91], [1.67, 3.59, 27.39], [1.67, 5.54, 27.62], [3.34, 0.54, 28.71], [3.34, 2.79, 28.42], [3.34, 10.7, 7.49], [0.0, 8.67, 7.26], [1.67, 8.16, 8.1], [1.67, 6.23, 8.3], [1.67, 8.95, 9.95], [1.67, 10.88, 10.12], [0.0, 6.02, 10.98], [0.0, 8.19, 11.02], [0.0, 10.9, 13.06], [0.0, 8.73, 13.12], [1.67, 8.17, 14.03], [1.67, 6.22, 14.13], [1.67, 8.95, 15.81], [1.67, 10.89, 15.91], [0.0, 6.0, 16.82], [0.0, 8.17, 16.88], [0.0, 10.9, 18.91], [0.0, 8.73, 18.97], [1.67, 8.17, 19.88], [1.67, 6.22, 19.98], [1.67, 8.95, 21.66], [1.67, 10.89, 21.76], [0.0, 6.0, 22.67], [0.0, 8.17, 22.73], [3.34, 10.88, 24.74], [0.0, 8.72, 24.85], [1.67, 8.16, 25.77], [1.67, 6.23, 25.83], [1.68, 8.9, 27.57], [1.67, 10.82, 27.57], [0.0, 6.12, 28.56], [0.01, 8.43, 28.87], [3.34, 16.15, 7.49], [0.0, 14.12, 7.26], [1.67, 13.61, 8.1], [1.67, 11.68, 8.3], [1.67, 14.4, 9.95], [1.67, 16.33, 10.12], [0.0, 11.47, 10.98], [0.0, 13.64, 11.02], [0.0, 16.35, 13.06], [0.0, 14.18, 13.12], [1.67, 13.62, 14.03], [1.67, 11.67, 14.13], [1.67, 14.4, 15.81], [1.67, 16.34, 15.91], [0.0, 11.45, 16.82], [0.0, 13.62, 16.88], [0.0, 16.35, 18.91], [0.0, 14.18, 18.97], [1.67, 13.62, 19.88], [1.67, 11.67, 19.98], [1.67, 14.4, 21.66], [1.67, 16.34, 21.76], [0.0, 11.45, 22.67], [0.0, 13.62, 22.73], [3.34, 0.03, 24.77], [0.0, 14.2, 24.78], [1.67, 13.62, 25.62], [1.67, 11.68, 25.84], [1.67, 14.43, 27.36], [1.67, 16.35, 27.69], [0.0, 11.29, 28.55], [3.34, 13.59, 28.35], [3.34, 3.72, 40.74], [1.66, 5.35, 39.54], [3.34, 3.72, 38.28], [1.67, 5.36, 36.99], [3.34, 3.72, 35.73], [1.67, 5.41, 34.45], [3.34, 3.68, 33.21], [1.67, 5.26, 31.93], [3.34, 3.59, 30.76], [3.34, 0.45, 40.74], [1.66, 2.08, 39.54], [3.34, 0.45, 38.28], [1.67, 2.09, 36.99], [3.34, 0.45, 35.73], [1.67, 2.07, 34.47], [3.34, 0.44, 33.17], [1.67, 2.03, 31.96], [3.34, 0.41, 30.53], [3.34, 13.53, 40.74], [1.66, 15.16, 39.54], [3.34, 13.53, 38.28], [1.67, 15.17, 36.99], [3.34, 13.53, 35.73], [1.67, 15.18, 34.47], [3.34, 13.56, 33.22], [1.67, 15.21, 31.96], [3.34, 13.66, 30.79], [3.34, 10.26, 40.74], [1.66, 11.89, 39.54], [3.34, 10.26, 38.28], [1.67, 11.9, 36.99], [3.34, 10.26, 35.73], [1.67, 11.85, 34.44], [3.34, 10.21, 32.99], [1.67, 11.97, 31.93], [3.34, 10.95, 30.31], [3.34, 6.99, 40.74], [1.66, 8.62, 39.54], [3.34, 6.99, 38.28], [1.67, 8.63, 36.99], [3.34, 6.99, 35.73], [1.67, 8.63, 34.36], [3.34, 7.06, 32.96], [1.67, 8.66, 31.76], [3.34, 6.08, 30.29]], "relaxed_positions_A": [[3.34, 5.25, 7.49], [0.0, 3.22, 7.26], [1.67, 2.71, 8.1], [1.67, 0.78, 8.3], [1.67, 3.5, 9.95], [1.67, 5.43, 10.12], [0.0, 0.57, 10.98], [0.0, 2.74, 11.02], [0.0, 5.45, 13.06], [0.0, 3.28, 13.12], [1.67, 2.72, 14.03], [1.67, 0.77, 14.13], [1.67, 3.5, 15.81], [1.67, 5.44, 15.91], [0.0, 0.55, 16.82], [0.0, 2.72, 16.88], [0.0, 5.45, 18.91], [0.0, 3.28, 18.97], [1.67, 2.72, 19.88], [1.67, 0.77, 19.98], [1.67, 3.5, 21.66], [1.67, 5.44, 21.76], [0.0, 0.55, 22.67], [0.0, 2.72, 22.73], [-0.0, 5.46, 24.74], [-0.0, 3.28, 24.78], [1.67, 2.74, 25.66], [1.67, 0.8, 25.92], [1.67, 3.59, 27.37], [1.67, 5.53, 27.57], [3.34, 0.55, 28.72], [3.34, 2.81, 28.42], [3.34, 10.7, 7.49], [0.0, 8.67, 7.26], [1.67, 8.16, 8.1], [1.67, 6.23, 8.3], [1.67, 8.95, 9.95], [1.67, 10.88, 10.12], [0.0, 6.02, 10.98], [0.0, 8.19, 11.02], [0.0, 10.9, 13.06], [0.0, 8.73, 13.12], [1.67, 8.17, 14.03], [1.67, 6.22, 14.13], [1.67, 8.95, 15.81], [1.67, 10.89, 15.91], [0.0, 6.0, 16.82], [0.0, 8.17, 16.88], [0.0, 10.9, 18.91], [0.0, 8.73, 18.97], [1.67, 8.17, 19.88], [1.67, 6.22, 19.98], [1.67, 8.95, 21.66], [1.67, 10.89, 21.76], [0.0, 6.0, 22.67], [0.0, 8.17, 22.73], [3.34, 10.88, 24.76], [0.0, 8.73, 24.84], [1.67, 8.18, 25.79], [1.67, 6.24, 25.8], [1.67, 8.88, 27.59], [1.67, 10.8, 27.61], [-0.0, 6.12, 28.49], [0.0, 8.4, 28.92], [3.34, 16.15, 7.49], [0.0, 14.12, 7.26], [1.67, 13.61, 8.1], [1.67, 11.68, 8.3], [1.67, 14.4, 9.95], [1.67, 16.33, 10.12], [0.0, 11.47, 10.98], [0.0, 13.64, 11.02], [0.0, 16.35, 13.06], [0.0, 14.18, 13.12], [1.67, 13.62, 14.03], [1.67, 11.67, 14.13], [1.67, 14.4, 15.81], [1.67, 16.34, 15.91], [0.0, 11.45, 16.82], [0.0, 13.62, 16.88], [0.0, 16.35, 18.91], [0.0, 14.18, 18.97], [1.67, 13.62, 19.88], [1.67, 11.67, 19.98], [1.67, 14.4, 21.66], [1.67, 16.34, 21.76], [0.0, 11.45, 22.67], [0.0, 13.62, 22.73], [3.34, 0.02, 24.79], [-0.0, 14.19, 24.78], [1.67, 13.62, 25.65], [1.67, 11.67, 25.87], [1.67, 14.43, 27.38], [1.67, 16.34, 27.72], [0.0, 11.29, 28.57], [3.34, 13.58, 28.39], [3.34, 3.78, 40.8], [1.67, 5.41, 39.61], [3.34, 3.78, 38.34], [1.67, 5.41, 37.06], [3.34, 3.78, 35.79], [1.67, 5.47, 34.49], [3.34, 3.73, 33.24], [1.67, 5.29, 31.92], [3.34, 3.47, 30.8], [3.34, 0.51, 40.8], [1.67, 2.14, 39.61], [3.34, 0.51, 38.34], [1.67, 2.14, 37.06], [3.34, 0.51, 35.79], [1.67, 2.15, 34.53], [3.34, 0.48, 33.26], [1.67, 2.0, 32.01], [3.34, 0.44, 30.56], [3.34, 13.59, 40.8], [1.67, 15.22, 39.61], [3.34, 13.59, 38.34], [1.67, 15.22, 37.06], [3.34, 13.59, 35.79], [1.67, 15.23, 34.54], [3.34, 13.63, 33.26], [1.67, 15.28, 32.0], [3.34, 13.71, 30.81], [3.34, 10.32, 40.8], [1.67, 11.95, 39.61], [3.34, 10.32, 38.34], [1.67, 11.95, 37.06], [3.34, 10.32, 35.79], [1.67, 11.92, 34.52], [3.34, 10.29, 33.1], [1.67, 12.05, 31.97], [3.34, 11.02, 30.36], [3.34, 7.05, 40.8], [1.67, 8.68, 39.61], [3.34, 7.05, 38.34], [1.67, 8.68, 37.06], [3.34, 7.05, 35.79], [1.67, 8.66, 34.41], [3.34, 7.16, 32.94], [1.67, 8.83, 31.83], [3.34, 5.75, 30.18]], "largest_force_eV_per_A": 0.027}, "notes_on_the_results": {"warnings": ["The Fermi level has reached r²SCAN's own conduction band, whose carriers hold it back, so the barriers are less sure. The edges are read just behind the relaxed atoms.", "A negative barrier's size isn't reliable, since the edges were corrected after the charge had settled, and the k-mesh misses the band's extremum. It means that there is little or no barrier, and that the other is about the gap.", "The joined cell has rearranged, moving an atom of Si in WSi₂ by 1.4 Å, and another search could end elsewhere."]}, "run_times": ["structure search with the learned potential PET-MAD and D3 (141 atoms): 227 s on 16 vCPUs (Intel Xeon).", "r²SCAN+rVV10 potentials and edges of a bulk crystal in our DFT code (8 atoms): 4 s on 16 vCPUs (AMD EPYC).", "HSE06 band edges of a bulk crystal in our DFT code (8 atoms): 22 s on 16 vCPUs (AMD EPYC).", "r²SCAN+rVV10 relaxation of a slab in our DFT code, 5 runs (45 to 141 atoms): 51 to 1,108 s each on 16 vCPUs (AMD EPYC).", "r²SCAN+rVV10 single point of a slab in our DFT code, 5 runs (45 to 141 atoms): 55 to 246 s each on 16 vCPUs (AMD EPYC, Intel Xeon)."]}